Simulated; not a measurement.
{"formula": "Ru2SnP", "space_group": "Pmmn", "property": "orbital make-up of the electronic states", "method": {"name": "r²SCAN, with Löwdin's projections of the states", "program": "our DFT code", "known_error": "In our tests on 61 crystals, our DFT code and VASP agreed within 0.05 eV on a centre and 1 point on a share nine times in ten, but another choice of orbitals often changes a share by 10 to 60% of itself, and typically moves a centre by 0.1 eV, or by 0.3 for an early metal's d and 0.7 for a metal's p."}, "notes": ["Our DFT code projects the states on free atoms' orbitals, made orthogonal by Löwdin's method, and our own script averages over energy, so counts and shares are approximate.", "A shell's centre is the mean energy of the middle 80% of its filled states, over all its element's atoms, and its marks are the means around their 10% and 90% points. Its count includes its share of the bonds, so a formally empty shell has one too.", "Energies are from the Fermi level, and states are counted down to −12 eV, or −17 for Sn 5s, Sn 5p and P 3p. A shell may have gaps between its marks, so its centre is a mean and needn't be a level. Weight in a distant band can pull a mark far out, and the centre too.", "Densities of states are of both spins, and are converged to about 5%, except beside narrow peaks and in dips. Those at the Fermi level are averaged over about 0.1 eV, so beside a steep edge they take in its tail.", "The rest of the states lies in shells that aren't named, such as most elements' outer s, or in no orbital, as between the atoms. Most metals' empty p shells aren't projected on, so their neighbours' counts and shares take in part of that weight.", "These states are calculated without spin–orbit coupling, which would split Sn 5p."], "values": {"filled_shells": {"Ru 4d": {"electrons_per_atom": 7.4, "centre_eV": -2.69, "lower_mark_eV": -5.8, "upper_mark_eV": -0.5}, "Sn 5s": {"electrons_per_atom": 1.4, "centre_eV": -7.76, "lower_mark_eV": -9.5, "upper_mark_eV": -4.3}, "Sn 5p": {"electrons_per_atom": 2.5, "centre_eV": -3.38, "lower_mark_eV": -7.4, "upper_mark_eV": -1.1}, "P 3p": {"electrons_per_atom": 3.2, "centre_eV": -5.38, "lower_mark_eV": -6.7, "upper_mark_eV": -2.9}}, "states_at_the_fermi_level_per_eV_per_atom": 0.51, "mean_states_per_eV_per_atom_in_ranges_from_the_fermi_level": {"−1.5 to 0 eV": 0.82, "−0.3 to 0 eV": 0.67, "0 to 0.3 eV": 0.45, "0 to 1.5 eV": 0.38}, "shares_at_the_fermi_level_percent": {"Ru 4d": 76, "Sn 5p": 11, "P 3p": 4, "Sn 5s": 2, "the rest": 8}, "states_at_the_fermi_level_per_eV_per_atom_of_its_element": {"Ru 4d": 0.77, "Sn 5s": 0.041, "Sn 5p": 0.23, "P 3p": 0.078}}, "structure": {"origin_choice": 2, "cell": {"a": 3.464, "b": 5.766, "c": 6.461}, "sites": [["Ru", "4e", 0.25, 0.0067, 0.1873], ["Sn", "2a", 0.25, 0.25, 0.5596], ["P", "2b", 0.25, 0.75, 0.9076]], "relaxed_in": "r²SCAN", "starting_structure": "a guess, made by putting other elements into another crystal's structure, and relaxing or resizing it with learned potentials"}, "ground_state": {"method": "r²SCAN", "program": "our DFT code", "energy_above_hull_meV_per_atom": 0, "magnetic_order": "none"}, "notes_on_the_results": {"notes": ["Within 1.5 eV of the Fermi level the density of states, per eV and atom and averaged over about 0.1 eV, is highest (1.17) at −0.60 eV. It stays above half of that from −1.08 to −0.08 eV. Within 1.5 eV of the Fermi level it is lowest (0.32) at +0.60 eV."]}, "run_times": {"this_property": ["Our DFT code, r²SCAN single point with density of states (8 atoms, 360 k-points, 2,280-point k-mesh for the density of states): 27 s on 16 vCPUs (AMD EPYC)."]}}